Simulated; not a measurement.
{"film": "amorphous In–Ga–Zn oxide (In:Ga:Zn = 3:1:2)", "defect": "an oxygen vacancy", "series": "Oxygen vacancies in amorphous In–Ga–Zn oxide (In:Ga:Zn = 3:1:2), from site to site", "method": "Plane-wave PAW DFT in our DFT code, at the one k-point (¼, ¼, ¼) and at the film's own fixed lattice. r²SCAN found the structures, with the middle of a smooth cutoff at 330 eV in the searches and then at 540 eV. HSE06, DD-PBE0 and HISS are single points at those structures, at 510 eV. DD-PBE0 has 1/ε∞ = 0.26 of exact exchange, by the film's calculated ε∞, and HISS is a double range-separated hybrid. An even number of electrons was relaxed without spin, and then tested for a lower magnetic state in r²SCAN, but in the hybrids only at saddles with a narrow gap. \"HSE06, relaxed\" is no single point, but has each structure converged again in HSE06. At each charge DFT relaxed starting structures about the site, and for a full shell that stayed there a learned potential proposed more. The lowest form at the site was taken, which needn't be the lowest in the cell. Where hops were searched, it then settled, step by step, into any lower minimum that it reaches with its electrons kept, either over less than 0.2 eV or, if that minimum is no hop away, by a way no higher than its lowest hop. Values are for the settled form unless they say otherwise. A vacancy lies at that O site of the perfect film which is left over when all O are matched to those by the least movement, so it can move while trapped electrons stay on some of the same metals. An ionised one often settles at another site, and its main level then includes that move. Annealing, which wasn't done, would let an ionised one find lower sites and the glass close up further about it, and so raise its levels. A hop moves an O or H by over 1.5 Å to another site, or changes what an H is bonded to. It keeps any trapped electrons at every minimum and saddle on its way, and in r²SCAN has a barrier back of at least 0.15 eV. Its barrier is r²SCAN's highest saddle over the start, with no zero-point energy or correction for images. Where it has several, those within 0.1 eV of that one were tested too, and some lower ones, as where its prefactor is large. Its rate adds the waiting time over any of them that lengthens the wait by a quarter or more in some method. An untested one may still be the slowest. A rate is along that one way, and counts no time in any minimum but the start. A hop's end may fall further. A single hop may be undone, so these aren't the activation energies of diffusion. Climbing-image nudged elastic bands (NEBs) ran towards the likeliest neighbouring minima. A saddle was sought at each hump, and any that converged was relaxed down both sides, until saddles, or NEBs with no hump, joined the two ends, or a few rounds had run. The lowest hops found are given, with each sort of end in turn. Rates are from harmonic transition-state theory with quantum modes and no thermal expansion, times Skodje and Truhlar's tunnelling factor for a parabolic barrier. A prefactor is one saddle's rate divided by exp(−barrier/kT), so it includes the zero-point energy, which the barrier leaves out. Every method's rate has r²SCAN's prefactor, in which any other mode within 15 cm⁻¹ of zero counts as 15. The modes are the whole cell's, at the lower cutoff. Structures and charges are r²SCAN's. In, Ga and Zn count as bonded to O within 2.65, 2.35 and 2.5 Å, and to H within 2.45, 2.2 and 2.25. A bond to O is broken or made if it passes that by 0.15 Å on both sides. Coordinates are in Å from the O, the vacant site, the H or the middle of two H.", "film's_making": "The film is modelled by 7 cubic, periodic and stoichiometric cells of 168 atoms, with no surface and no hydrogen of their own. A learned potential cooled each from a melt, at 10 K/ps from 1,900 to 700 K, at no pressure. 1 more of this film's cells was dropped for beginning to crystallise. r²SCAN relaxed the cells to zero pressure, though a cube keeps a shear stress of about 1 GPa, and aged them: it put a vacancy (neutral, and +2) or a proton at each O, or a hydride beside each metal atom, relaxed, undid that and relaxed again, and kept any form that was over 0.04 eV lower with no O–O or metal–metal bond. A wider search can still find lower ones. A sputtered or ALD film isn't made so, and its structure may differ.", "known_errors": "At 34 sites r²SCAN's search was repeated with twice the effort and another seed. Of their 50 lowest barriers, 37 stayed within 0.05 eV. The rest moved by a median of 24%, and three several-fold, mostly as the defect began in another form. At the full cutoff and with opposite finite differences, 12 hops' r²SCAN prefactors moved by 0.08 of a decade (root mean square; 20%), but the harmonic approximation itself wasn't tested. Converged again in cells eight times as large, in r²SCAN at the lower cutoff, 61 barriers moved by 0.10 eV (root mean square; 12% of their mean), and most where the defect rearranges the film widely. Nine more had saddles whose filled level lay over r²SCAN's conduction edge or within 0.3 eV of it, and at least four of those ionised. Even with their electrons kept at the defect, the nine fell by 25% on average (17% in HSE06 at those structures), and two by over 75%. At the same structures, 31 r²SCAN barriers differed in VASP by 0.05 eV (root mean square; 6%). Against the RPA at the same structures, 36 barriers of defects with H were on average 12% lower in r²SCAN, and 7 to 8% in HSE06 and DD-PBE0, while HISS's scattered by 12%. For 24 of bare vacancies, the root mean square difference was 5% in HSE06 and DD-PBE0, 10% in r²SCAN and 14% in HISS. ", "lab_check": "We found no measured barrier or rate that is known to be this defect's, so these values are unchecked. Models of films' anneals and transistors' drift that were built on like calculations have missed their tests against measurements.", "cell": {"atoms": "In36 Ga12 Zn24 O96", "side_Å": 12.89, "film's_density_g/cm³": 6.19}, "site": "cell 7, site 103 (In4), an O that was chosen at random, apart from its cell's others", "charges": [{"charge": "+2", "start": {"vacant_O_site_in_the_perfect_film": {"its_metals_(and_how_many_O_each_has)": "In at 2.10 Å (6 O), In at 2.18 Å (6 O), In at 2.21 Å (6 O), In at 2.27 Å (6 O)", "Bader_charge_e": -1.28, "electron's_potential_energy_over_the_mean_at_O_eV": 0.14}}, "search": "12 relaxations at neighbouring places, 17 NEBs and 18 saddles", "hops": [{"hop": "the vacancy moves", "saddles_on_the_way": 1, "film's_change": {"furthest_move": "O by 2.47 Å", "move_over_0.5_Å": "9 O, 2 Ga and 1 Zn", "bonds_broken": "2 In–O, 2 Ga–O and 2 Zn–O", "bonds_made": "2 In–O, 2 Ga–O and 3 Zn–O"}, "saddle": {"its_unstable_mode_moves_most": "Ga", "moving_O's_metals": "In at 2.11 Å (5 O), Zn at 2.14 Å (4 O), In at 2.34 Å (6 O), In at 2.62 Å (6 O)", "atoms_within_3.5_Å_of_the_moving_O_xyz": "O 0.00 0.00 0.00; In -0.48 -0.30 2.03; Zn 0.50 1.71 -1.20; In -0.13 -2.28 -0.49; In -2.19 0.33 -1.40; Ga 2.61 -0.24 0.38; O 1.94 -1.88 0.08; O -1.13 -1.40 -2.15; O -1.34 2.37 -1.10; O -0.37 -2.48 1.64; O -1.19 1.73 2.37; O 0.90 0.72 -2.96; O 1.22 -0.34 3.25", "imaginary_wavenumber_cm⁻¹": 170}, "end": {"metals_about_the_emptied_site": "InGaZn"}, "end_over_the_start_eV": {"r²SCAN": -0.61, "HSE06": -0.73, "DD-PBE0": -0.76, "HISS": -1.07, "HSE06, relaxed": -0.71}, "barrier_eV": {"r²SCAN": 0.71, "HSE06": 0.69, "DD-PBE0": 0.69, "HISS": 0.66, "HSE06, relaxed": 0.7}, "barrier's_range_across_methods": {"eV": 0.05, "percent_of_their_mean": 7}, "zero-point_change_eV": -0.01, "rates": {"100 °C": {"prefactor_THz": 6.1, "log10_of_the_rate_per_second": {"r²SCAN": 3.2, "HSE06": 3.4, "DD-PBE0": 3.5, "HISS": 3.9, "HSE06, relaxed": 3.4}, "range_in_decades": 0.6}, "250 °C": {"prefactor_THz": 6.4, "log10_of_the_rate_per_second": {"r²SCAN": 6.0, "HSE06": 6.1, "DD-PBE0": 6.2, "HISS": 6.4, "HSE06, relaxed": 6.1}, "range_in_decades": 0.4}, "400 °C": {"prefactor_THz": 6.5, "log10_of_the_rate_per_second": {"r²SCAN": 7.5, "HSE06": 7.6, "DD-PBE0": 7.6, "HISS": 7.9, "HSE06, relaxed": 7.6}, "range_in_decades": 0.3}}}, {"hop": "the vacancy moves", "saddles_on_the_way": 1, "film's_change": {"furthest_move": "O by 2.05 Å", "move_over_0.5_Å": "1 O", "bonds_broken": "2 In–O and 1 Zn–O", "bonds_made": "2 In–O and 1 Zn–O"}, "saddle": {"its_unstable_mode_moves_most": "O", "moving_O's_metals": "In at 2.01 Å (5 O), In at 2.03 Å (5 O)", "atoms_within_3.5_Å_of_the_moving_O_xyz": "O 0.00 0.00 0.00; In 1.41 -1.20 0.78; In -1.00 1.74 -0.31; O -2.38 -0.16 -0.96; In -2.16 -1.22 0.94; O -0.65 -2.63 0.53; In -1.20 -1.41 -2.14; Zn 1.08 0.86 -2.77; O 2.11 1.80 1.51; O -0.58 2.17 -2.27; O 1.19 -1.15 2.88; O 2.01 -2.78 -0.32; O -2.13 2.47 1.25", "imaginary_wavenumber_cm⁻¹": 166}, "end": {"metals_about_the_emptied_site": "In3Zn"}, "end_over_the_start_eV": {"r²SCAN": 0.0, "HSE06": 0.01, "DD-PBE0": 0.01, "HISS": 0.0, "HSE06, relaxed": 0.03}, "barrier_eV": {"r²SCAN": 0.75, "HSE06": 0.7, "DD-PBE0": 0.7, "HISS": 0.64, "HSE06, relaxed": 0.71}, "barrier's_range_across_methods": {"eV": 0.11, "percent_of_their_mean": 16}, "zero-point_change_eV": 0.01, "rates": {"100 °C": {"prefactor_THz": 4.6, "log10_of_the_rate_per_second": {"r²SCAN": 2.5, "HSE06": 3.2, "DD-PBE0": 3.2, "HISS": 4.1, "HSE06, relaxed": 3.0}, "range_in_decades": 1.5}, "250 °C": {"prefactor_THz": 5.3, "log10_of_the_rate_per_second": {"r²SCAN": 5.5, "HSE06": 6.0, "DD-PBE0": 6.0, "HISS": 6.6, "HSE06, relaxed": 5.9}, "range_in_decades": 1.1}, "400 °C": {"prefactor_THz": 5.6, "log10_of_the_rate_per_second": {"r²SCAN": 7.1, "HSE06": 7.5, "DD-PBE0": 7.5, "HISS": 8.0, "HSE06, relaxed": 7.4}, "range_in_decades": 0.8}}}, {"hop": "the vacancy moves", "saddles_on_the_way": 1, "at_the_highest": "a rearrangement on the way", "film's_change": {"furthest_move": "O by 3.60 Å", "move_over_0.5_Å": "1 O", "bonds_broken": "2 In–O and 1 Zn–O", "bonds_made": "4 In–O"}, "saddle": {"its_unstable_mode_moves_most": "O", "moving_O's_metals": "Zn at 1.97 Å (5 O), Ga at 2.02 Å (5 O), In at 2.09 Å (5 O)", "atoms_within_3.5_Å_of_the_moving_O_xyz": "O 0.00 0.00 0.00; Zn 1.81 0.52 -0.59; Ga -1.32 0.68 1.37; In -1.23 -1.05 -1.32; O -2.46 -0.02 0.06; O 2.36 -0.75 0.82; O 0.11 0.47 2.71; In 0.97 -1.49 2.16; O 1.82 2.23 0.88; O -0.78 -0.13 -3.10; O -1.47 2.54 1.34; O 0.13 -2.71 -1.91; O 2.20 -0.62 -2.64", "imaginary_wavenumber_cm⁻¹": 89}, "end": {"metals_about_the_emptied_site": "In3Zn"}, "end_over_the_start_eV": {"r²SCAN": -0.55, "HSE06": -0.58, "DD-PBE0": -0.58, "HISS": -0.65, "HSE06, relaxed": -0.56}, "barrier_eV": {"r²SCAN": 0.86, "HSE06": 0.91, "DD-PBE0": 0.92, "HISS": 1.07, "HSE06, relaxed": 0.92}, "barrier's_range_across_methods": {"eV": 0.21, "percent_of_their_mean": 23}, "zero-point_change_eV": -0.02, "rates": {"100 °C": {"prefactor_THz": 12.0, "log10_of_the_rate_per_second": {"r²SCAN": 1.5, "HSE06": 0.9, "DD-PBE0": 0.7, "HISS": -1.4, "HSE06, relaxed": 0.6}, "range_in_decades": 2.9}, "250 °C": {"prefactor_THz": 12.0, "log10_of_the_rate_per_second": {"r²SCAN": 4.8, "HSE06": 4.4, "DD-PBE0": 4.2, "HISS": 2.8, "HSE06, relaxed": 4.2}, "range_in_decades": 2.1}, "400 °C": {"prefactor_THz": 12.0, "log10_of_the_rate_per_second": {"r²SCAN": 6.6, "HSE06": 6.3, "DD-PBE0": 6.2, "HISS": 5.0, "HSE06, relaxed": 6.2}, "range_in_decades": 1.6}}}]}, {"charge": "0", "start": {"vacant_O_site_in_the_perfect_film": {"its_metals_(and_how_many_O_each_has)": "In at 2.10 Å (6 O), In at 2.18 Å (6 O), In at 2.21 Å (6 O), In at 2.27 Å (6 O)", "Bader_charge_e": -1.28, "electron's_potential_energy_over_the_mean_at_O_eV": 0.14}, "trapped_electrons": {"of_the_highest_filled_level": "In with 5 O has 20% (and gains 0.68 e), In with 5 O has 11% (and gains 0.30 e)", "closest_of_those_metals": "In–In at 2.90 Å, against 3.19 in the perfect film"}}, "search": "13 relaxations at neighbouring places, 11 NEBs and 20 saddles", "ionising": "It can give electrons to the conduction band. In r²SCAN the lowest such way found has its top 0.09 eV over the start. That is only an upper bound, and has no rate, since the band lies well over its true edge at this k-point.", "hops": "None with a converged saddle and its electrons trapped all the way was found within about 3.5 eV, which doesn't show that there is none."}], "note_on_the_runs": "A run of rough relaxations has up to four, with the time of all and the steps of the longest.", "run_times": ["rough r²SCAN relaxations of a search, in our DFT code, 3 runs (167 atoms): 348 to 503 s each on 8 vCPUs (AMD EPYC).", "rough r²SCAN bands, with their saddles and descents, in our DFT code, 17 runs (167 atoms): 162 to 1,417 s each on 8 vCPUs (AMD EPYC).", "r²SCAN saddle search and single point, in our DFT code, 4 runs (167 atoms): 266 to 356 s each on 8 vCPUs (AMD EPYC, Intel Xeon).", "single points in HSE06, DD-PBE0, HISS, with the search for lower states, in our DFT code, 5 runs (167 atoms): 38 to 66 s each on one H200.", "HSE06 saddle search and single point, in our DFT code, 2 runs (167 atoms): 29 to 44 s each on one H200.", "r²SCAN relaxation and single point, in our DFT code, 3 runs (167 atoms): 195 to 252 s each on 8 vCPUs (AMD EPYC).", "HSE06 relaxation and single point, in our DFT code (167 atoms): 25 s on one H100.", "the whole cell's rough r²SCAN force constants, by finite differences, in our DFT code, 4 runs (167 atoms): 172 to 190 s each on one H200.", "single points in HSE06, DD-PBE0, HISS, with the search for lower states, in our DFT code (167 atoms): 63 s on one H100.", "HSE06 relaxation and single point, in our DFT code, 2 runs (167 atoms): 26 to 29 s each on one H200.", "HSE06 saddle search and single point, in our DFT code (167 atoms): 40 s on one H100.", "rough r²SCAN relaxations of a search, in our DFT code, 4 runs (167 atoms): 187 to 1,518 s each on 4 vCPUs (Intel Xeon).", "rough r²SCAN bands, with their saddles and descents, in our DFT code, 11 runs (167 atoms): 1,217 to 5,971 s each on 4 vCPUs (AMD EPYC, Intel Xeon)."]}